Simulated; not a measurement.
{"series": "Thermal ALD from IrCp(CO)2 and O3 and then H2", "what_changes": "the film or its face", "about": "These values are gathered from the members' own records, and the series may have further members that aren't given here. A pair of members is compared in the methods that have both. The methods disagree on it if two put it in opposite orders, each by more than any stated margin, and it's otherwise too close to tell if one is within that margin. Signs are counted likewise. A percentage is null where the mean size is within the margin. Agreement between methods doesn't show that they're right.", "quantities": [{"quantity": "the lowest temperature at which the film grows, limited or not, in K", "methods_and_checks": ["Our own mean-field simulations of thermal ALD on one face of the film, every 25 °C from 50 to 650 °C, with rate constants from plane-wave DFT: rev-vdW-DF2's structures and vibrations, and each functional's single points. Doses are 10 Pa of the precursor for 2 s and 100 Pa of each co-reactant for 10 s. optB88-vdW is close kin to rev-vdW-DF2, and RPBE has no dispersion, which can give a molecule a false barrier to landing. The model has only the film's own surface and buries free carbon only where a quantity says so, so it can miss the decomposition that ends a real window. It assumes that by-products never return, so that an uphill cycle can run, that a dose of Si or B limits itself, and that just one layer of a compound film can react in a cycle, and mixes freely. It also assumes that H and a co-reactant's own species don't crowd the precursor's, though in DFT's layers they do. Many windows rest on that, so a note gives rev-vdW-DF2's value with shared crowding where it differs. Each cycle has its own list of steps, whose choice can change a carbon-bearing precursor's growth hundreds of times, and decide whether there is any. A full layer can jam, since a step's products need their whole size in it, which can give a false lack of growth. Growth can be very sensitive to those sizes: making one residue 7% smaller cut one cycle's a hundredfold, and giving fragments that differ only in H their own sizes, in place of one, moved some onsets by over 200 K, in several functionals alike. Growth counts as the film's where it's near its composition, the precursor doesn't go on depositing with its residues, and no one foreign solid stays favoured, with over one atom a nm² of its foreign elements on the face, through all the doses (in unlimited growth, the precursor's) of the last cycle, or of most of the last ones where they swing. One usually is after some dose, so a real film may be impure. Growth doesn't count as self-limited where a longer dose of the precursor, or of a co-reactant with Al or Zn, was found to raise the deposit steeply, to several layers. All four functionals put every checked deposition from a halide, a carbonyl or RuO4 too far uphill, by about half of its enthalpy's mean size, so a lack of growth, or etching, may be false even where they agree. This model missed our pass mark against published processes (70% of each outcome right, and temperatures within 50 K, better than guessing their median and 75% in order). So did an earlier version, whose cases guided its changes. It ran at its own doses, on flat faces, and is fitted to no case, but wasn't built blind to any. Growth counted, self-limited or not, at any temperature that the paper tried, unless one foreign solid stayed favoured. The figures are rev-vdW-DF2's. Its new cases are too few for a pass. Of 6 processes that grew the metal, it grew it in 3, but all of those are just old cases with one more dose. In 6 that grew an oxide or a nitride, it grew no metal, but nothing else either. For 7 precursors, its temperatures of decomposition were a mean 219 K from the published ones (42% of the absolute temperature; +162 K with its sign), or 120 K (23%; +40 K) if their carbon can become graphite, against 85 K for guessing their median. Many of the published ones are only upper bounds, and one is disputed. On the old cases, which are no test of the changes, it grew the metal in 19 of the 24 that did (RPBE in 4, and rev-vdW-DF2 in 2 if every adsorbate crowds every other), and wrongly in 3 of the 11 that didn't. It was off by 78 K (16%; +58 K) in 18 lowest reported temperatures of growth, against 47 K for guessing, and by 267 K (50%; +255 K) in 8 of decomposition, or 126 K (24%; +37 K) with graphite, against 86 K. Temperatures outside 50 to 650 °C count as those ends, and without graphite 9 of the 15 precursors didn't decompose below 650 °C. Most of the processes that grew the metal burn the ligands of Ru, Rh or Ir, and none confirms the model's growth from a chloride, or of a silicide or an aluminide. The model also missed our pass mark on published processes for Co, Cu, Ni, Pt, W and four nitrides, with no silicide or aluminide among them. They were listed beforehand, but the model was then changed after runs on closely related cycles, and a few weren't calculated. In rev-vdW-DF2 it grew the metal in 13 of 15 that did (7 if every adsorbate crowds every other, and 4 in RPBE), though two of those were only a Cu precursor's own decomposition. The count stayed at 13 until more of nitrogen's steps were added, which made it 14, but that came after these results had been seen, so the gain is no test. It grew the metal in just 2 of 12 more that had been set aside as poorer tests. It grew a conducting nitride in 2 of 10 that did, and only from 450 °C. Of 28 that gave an oxide, another nitride or nothing, it wrongly grew the conductor in 11 (4 with that crowding), and nothing in 14. With O₂ or O₃ as the only co-reactant, all 12 processes of Co, Cu, Ni and W really gave oxides, but it gave the metal in 7. It was off by a mean 122 K (23% of the absolute temperature; +89 K with its sign) in 11 lowest reported temperatures of growth, most of all on the nitrides, against 79 K for guessing their median. In 11 temperatures of decomposition, many only bounds and none on Cu or Ni, it was off by 264 K (51%; +264 K), or 135 K (26%; +84 K) with graphite, against 66 K. Those figures count as 650 °C the 2 that didn't grow below that, and the 7 that didn't decompose (1 with graphite)."], "members": [{"member": "Ir(100)", "note": "None up to 923 K in RPBE. Perhaps lower in rev-vdW-DF2 and optB88-vdW. At 225 °C rev-vdW-DF2 favours solid C after IrCp(CO)2, by 1.58 eV an atom; and IrO2 after O3, by 0.49 eV an atom. The model keeps such atoms on top, for another dose to remove, so a real film may be less pure, or that solid. As the precursor lands, a ligand already lets go of much of its hold on the metal, so its binding includes that, and its first barriers aren't those of the whole molecule. Whether a search finds such a form is partly chance, and can make similar precursors' binding differ by over 2 eV. The precursor's carbon has no sink in the model's main runs, so any that stays shuts the face, and limits the growth by assumption. A lack of deposition by the precursor alone, or a window's upper end, is therefore no sign that it's stable. In the other limit, if its carbon can also become graphite with no barrier, which may be too easy, the precursor alone first goes on depositing at 250 °C in rev-vdW-DF2. Only bare C atoms and chains become graphite, so any other fragments can jam the face, and delay that by over 100 K. IrO2 or IrO3 leaves as fast as its vapour pressure in the model allows at 325 to 650 °C in rev-vdW-DF2; 500 to 650 °C in r²SCAN+rVV10; 350 to 650 °C in optB88-vdW. That rate is an upper bound, and the pressure can be several powers of ten off, so any etching, onset or end of growth there is unsure. Up to 400 °C the film is etched as IrO3 in only some functionals (400 °C in rev-vdW-DF2; 50 to 400 °C in RPBE), so that may be their error. At 50 °C that gas's vapour pressure is about 1e-21 Pa in rev-vdW-DF2, 1e-30 Pa in r²SCAN+rVV10, 1e-22 Pa in optB88-vdW and 1e2 Pa in RPBE.", "rev-vdW-DF2": 323.0, "r²SCAN+rVV10": 348.0, "optB88-vdW": 323.0}, {"member": "Ir(111)", "note": "None up to 923 K in RPBE. Perhaps lower in r²SCAN+rVV10. With shared crowding, 498 K. The model keeps such atoms on top, for another dose to remove, so a real film may be less pure, or that solid. As the precursor lands, a ligand already lets go of much of its hold on the metal, so its binding includes that, and its first barriers aren't those of the whole molecule. Whether a search finds such a form is partly chance, and can make similar precursors' binding differ by over 2 eV. The precursor's carbon has no sink in the model's main runs, so any that stays shuts the face, and limits the growth by assumption. A lack of deposition by the precursor alone, or a window's upper end, is therefore no sign that it's stable. In the other limit, if its carbon can also become graphite with no barrier, which may be too easy, the precursor alone first goes on depositing at 450 °C in rev-vdW-DF2. Only bare C atoms and chains become graphite, so any other fragments can jam the face, and delay that by over 100 K. IrO2 or IrO3 leaves as fast as its vapour pressure in the model allows at 325 to 350 and 425 to 650 °C in rev-vdW-DF2; 500 to 650 °C in r²SCAN+rVV10; 325 to 650 °C in optB88-vdW. That rate is an upper bound, and the pressure can be several powers of ten off, so any etching, onset or end of growth there is unsure. At 150 °C in rev-vdW-DF2; 150 °C in optB88-vdW the cycles don't settle, but swing, and their mean is given. Such swings need the model's uniform layer, and may not be real. Up to 400 °C the film is etched as IrO3 in only some functionals (50 to 400 °C in RPBE), so that may be their error. At 50 °C that gas's vapour pressure is about 1e-21 Pa in rev-vdW-DF2, 1e-30 Pa in r²SCAN+rVV10, 1e-22 Pa in optB88-vdW and 1e2 Pa in RPBE.", "rev-vdW-DF2": 423.0, "r²SCAN+rVV10": 323.0, "optB88-vdW": 423.0}, {"member": "Ir(211)", "note": "None up to 923 K in RPBE. Perhaps lower in rev-vdW-DF2, r²SCAN+rVV10 and optB88-vdW. With shared crowding, 498 K. At 300 °C rev-vdW-DF2 favours solid C after IrCp(CO)2, by 1.51 eV an atom; and IrO2 after O3, by 1.06 eV an atom. The model keeps such atoms on top, for another dose to remove, so a real film may be less pure, or that solid. In the model all sites are alike, and each fragment and top has the best place that was found, so on this face every site can act as the step's edge, and the terraces have no paths of their own. As the precursor lands, a ligand already lets go of much of its hold on the metal, so its binding includes that, and its first barriers aren't those of the whole molecule. Whether a search finds such a form is partly chance, and can make similar precursors' binding differ by over 2 eV. The precursor's carbon has no sink in the model's main runs, so any that stays shuts the face, and limits the growth by assumption. A lack of deposition by the precursor alone, or a window's upper end, is therefore no sign that it's stable. In the other limit, if its carbon can also become graphite with no barrier, which may be too easy, the precursor alone first goes on depositing at 425 °C in rev-vdW-DF2. Only bare C atoms and chains become graphite, so any other fragments can jam the face, and delay that by over 100 K. IrO2 or IrO3 leaves as fast as its vapour pressure in the model allows at 325 and 400 to 650 °C in rev-vdW-DF2; 500 to 650 °C in r²SCAN+rVV10; 325 to 650 °C in optB88-vdW; 75 °C in RPBE. That rate is an upper bound, and the pressure can be several powers of ten off, so any etching, onset or end of growth there is unsure. Up to 400 °C the film is etched as IrO3 in only some functionals (50 to 400 °C in RPBE), so that may be their error. At 50 °C that gas's vapour pressure is about 1e-21 Pa in rev-vdW-DF2, 1e-30 Pa in r²SCAN+rVV10, 1e-22 Pa in optB88-vdW and 1e2 Pa in RPBE.", "rev-vdW-DF2": 323.0, "r²SCAN+rVV10": 323.0, "optB88-vdW": 323.0}], "agreement": {"margin": 25.0, "all methods": {"on_each_member's_sign": {"agree": 3, "disagree": 0}, "on_each_pair's_order": {"agree": 0, "disagree": 0, "too_close_to_tell": 3}}, "r²SCAN+rVV10 against rev-vdW-DF2": {"on_each_member's_sign": {"agree": 3, "disagree": 0}, "on_each_pair's_order": {"agree": 0, "disagree": 0, "too_close_to_tell": 3}, "mean_difference": -25.0, "mean_absolute_difference_as_percent_of_the_mean_size": 11.7, "mean_absolute_difference_in_changes_between_members_as_percent_of_their_mean_size": 125.0}, "optB88-vdW against rev-vdW-DF2": {"on_each_member's_sign": {"agree": 3, "disagree": 0}, "on_each_pair's_order": {"agree": 2, "disagree": 0, "too_close_to_tell": 1}, "mean_difference": 0.0, "mean_absolute_difference_as_percent_of_the_mean_size": 0.0, "mean_absolute_difference_in_changes_between_members_as_percent_of_their_mean_size": 0.0}}}, {"quantity": "the lowest temperature at which the precursor by itself goes on depositing its metal, or a carbide, nitride, oxide or phosphide of it, in K", "methods_and_checks": ["Our own mean-field simulations of thermal ALD on one face of the film, every 25 °C from 50 to 650 °C, with rate constants from plane-wave DFT: rev-vdW-DF2's structures and vibrations, and each functional's single points. Doses are 10 Pa of the precursor for 2 s and 100 Pa of each co-reactant for 10 s. optB88-vdW is close kin to rev-vdW-DF2, and RPBE has no dispersion, which can give a molecule a false barrier to landing. The model has only the film's own surface and buries free carbon only where a quantity says so, so it can miss the decomposition that ends a real window. It assumes that by-products never return, so that an uphill cycle can run, that a dose of Si or B limits itself, and that just one layer of a compound film can react in a cycle, and mixes freely. It also assumes that H and a co-reactant's own species don't crowd the precursor's, though in DFT's layers they do. Many windows rest on that, so a note gives rev-vdW-DF2's value with shared crowding where it differs. Each cycle has its own list of steps, whose choice can change a carbon-bearing precursor's growth hundreds of times, and decide whether there is any. A full layer can jam, since a step's products need their whole size in it, which can give a false lack of growth. Growth can be very sensitive to those sizes: making one residue 7% smaller cut one cycle's a hundredfold, and giving fragments that differ only in H their own sizes, in place of one, moved some onsets by over 200 K, in several functionals alike. Growth counts as the film's where it's near its composition, the precursor doesn't go on depositing with its residues, and no one foreign solid stays favoured, with over one atom a nm² of its foreign elements on the face, through all the doses (in unlimited growth, the precursor's) of the last cycle, or of most of the last ones where they swing. One usually is after some dose, so a real film may be impure. Growth doesn't count as self-limited where a longer dose of the precursor, or of a co-reactant with Al or Zn, was found to raise the deposit steeply, to several layers. All four functionals put every checked deposition from a halide, a carbonyl or RuO4 too far uphill, by about half of its enthalpy's mean size, so a lack of growth, or etching, may be false even where they agree. This model missed our pass mark against published processes (70% of each outcome right, and temperatures within 50 K, better than guessing their median and 75% in order). So did an earlier version, whose cases guided its changes. It ran at its own doses, on flat faces, and is fitted to no case, but wasn't built blind to any. Growth counted, self-limited or not, at any temperature that the paper tried, unless one foreign solid stayed favoured. The figures are rev-vdW-DF2's. Its new cases are too few for a pass. Of 6 processes that grew the metal, it grew it in 3, but all of those are just old cases with one more dose. In 6 that grew an oxide or a nitride, it grew no metal, but nothing else either. For 7 precursors, its temperatures of decomposition were a mean 219 K from the published ones (42% of the absolute temperature; +162 K with its sign), or 120 K (23%; +40 K) if their carbon can become graphite, against 85 K for guessing their median. Many of the published ones are only upper bounds, and one is disputed. On the old cases, which are no test of the changes, it grew the metal in 19 of the 24 that did (RPBE in 4, and rev-vdW-DF2 in 2 if every adsorbate crowds every other), and wrongly in 3 of the 11 that didn't. It was off by 78 K (16%; +58 K) in 18 lowest reported temperatures of growth, against 47 K for guessing, and by 267 K (50%; +255 K) in 8 of decomposition, or 126 K (24%; +37 K) with graphite, against 86 K. Temperatures outside 50 to 650 °C count as those ends, and without graphite 9 of the 15 precursors didn't decompose below 650 °C. Most of the processes that grew the metal burn the ligands of Ru, Rh or Ir, and none confirms the model's growth from a chloride, or of a silicide or an aluminide. The model also missed our pass mark on published processes for Co, Cu, Ni, Pt, W and four nitrides, with no silicide or aluminide among them. They were listed beforehand, but the model was then changed after runs on closely related cycles, and a few weren't calculated. In rev-vdW-DF2 it grew the metal in 13 of 15 that did (7 if every adsorbate crowds every other, and 4 in RPBE), though two of those were only a Cu precursor's own decomposition. The count stayed at 13 until more of nitrogen's steps were added, which made it 14, but that came after these results had been seen, so the gain is no test. It grew the metal in just 2 of 12 more that had been set aside as poorer tests. It grew a conducting nitride in 2 of 10 that did, and only from 450 °C. Of 28 that gave an oxide, another nitride or nothing, it wrongly grew the conductor in 11 (4 with that crowding), and nothing in 14. With O₂ or O₃ as the only co-reactant, all 12 processes of Co, Cu, Ni and W really gave oxides, but it gave the metal in 7. It was off by a mean 122 K (23% of the absolute temperature; +89 K with its sign) in 11 lowest reported temperatures of growth, most of all on the nitrides, against 79 K for guessing their median. In 11 temperatures of decomposition, many only bounds and none on Cu or Ni, it was off by 264 K (51%; +264 K), or 135 K (26%; +84 K) with graphite, against 66 K. Those figures count as 650 °C the 2 that didn't grow below that, and the 7 that didn't decompose (1 with graphite)."], "members": [{"member": "Ir(100)", "note": "No temperature can be given in rev-vdW-DF2 and RPBE. With shared crowding, 798 K. As the precursor lands, a ligand already lets go of much of its hold on the metal, so its binding includes that, and its first barriers aren't those of the whole molecule. Whether a search finds such a form is partly chance, and can make similar precursors' binding differ by over 2 eV. The precursor's carbon has no sink in the model's main runs, so any that stays shuts the face, and limits the growth by assumption. A lack of deposition by the precursor alone, or a window's upper end, is therefore no sign that it's stable. In the other limit, if its carbon can also become graphite with no barrier, which may be too easy, the precursor alone first goes on depositing at 250 °C in rev-vdW-DF2. Only bare C atoms and chains become graphite, so any other fragments can jam the face, and delay that by over 100 K.", "r²SCAN+rVV10": 848.0, "optB88-vdW": 773.0}, {"member": "Ir(111)", "note": "No temperature can be given in rev-vdW-DF2, r²SCAN+rVV10, optB88-vdW and RPBE. As the precursor lands, a ligand already lets go of much of its hold on the metal, so its binding includes that, and its first barriers aren't those of the whole molecule. Whether a search finds such a form is partly chance, and can make similar precursors' binding differ by over 2 eV. The precursor's carbon has no sink in the model's main runs, so any that stays shuts the face, and limits the growth by assumption. A lack of deposition by the precursor alone, or a window's upper end, is therefore no sign that it's stable. In the other limit, if its carbon can also become graphite with no barrier, which may be too easy, the precursor alone first goes on depositing at 450 °C in rev-vdW-DF2. Only bare C atoms and chains become graphite, so any other fragments can jam the face, and delay that by over 100 K."}, {"member": "Ir(211)", "note": "No temperature can be given in rev-vdW-DF2, r²SCAN+rVV10 and RPBE. In the model all sites are alike, and each fragment and top has the best place that was found, so on this face every site can act as the step's edge, and the terraces have no paths of their own. As the precursor lands, a ligand already lets go of much of its hold on the metal, so its binding includes that, and its first barriers aren't those of the whole molecule. Whether a search finds such a form is partly chance, and can make similar precursors' binding differ by over 2 eV. The precursor's carbon has no sink in the model's main runs, so any that stays shuts the face, and limits the growth by assumption. A lack of deposition by the precursor alone, or a window's upper end, is therefore no sign that it's stable. In the other limit, if its carbon can also become graphite with no barrier, which may be too easy, the precursor alone first goes on depositing at 425 °C in rev-vdW-DF2. Only bare C atoms and chains become graphite, so any other fragments can jam the face, and delay that by over 100 K.", "optB88-vdW": 773.0}]}, {"quantity": "the lowest temperature at which one dose of the precursor by itself leaves a C atom a nm² in broken ligands, in K", "methods_and_checks": ["Our own mean-field simulations of thermal ALD on one face of the film, every 25 °C from 50 to 650 °C, with rate constants from plane-wave DFT: rev-vdW-DF2's structures and vibrations, and each functional's single points. Doses are 10 Pa of the precursor for 2 s and 100 Pa of each co-reactant for 10 s. optB88-vdW is close kin to rev-vdW-DF2, and RPBE has no dispersion, which can give a molecule a false barrier to landing. The model has only the film's own surface and buries free carbon only where a quantity says so, so it can miss the decomposition that ends a real window. It assumes that by-products never return, so that an uphill cycle can run, that a dose of Si or B limits itself, and that just one layer of a compound film can react in a cycle, and mixes freely. It also assumes that H and a co-reactant's own species don't crowd the precursor's, though in DFT's layers they do. Many windows rest on that, so a note gives rev-vdW-DF2's value with shared crowding where it differs. Each cycle has its own list of steps, whose choice can change a carbon-bearing precursor's growth hundreds of times, and decide whether there is any. A full layer can jam, since a step's products need their whole size in it, which can give a false lack of growth. Growth can be very sensitive to those sizes: making one residue 7% smaller cut one cycle's a hundredfold, and giving fragments that differ only in H their own sizes, in place of one, moved some onsets by over 200 K, in several functionals alike. Growth counts as the film's where it's near its composition, the precursor doesn't go on depositing with its residues, and no one foreign solid stays favoured, with over one atom a nm² of its foreign elements on the face, through all the doses (in unlimited growth, the precursor's) of the last cycle, or of most of the last ones where they swing. One usually is after some dose, so a real film may be impure. Growth doesn't count as self-limited where a longer dose of the precursor, or of a co-reactant with Al or Zn, was found to raise the deposit steeply, to several layers. All four functionals put every checked deposition from a halide, a carbonyl or RuO4 too far uphill, by about half of its enthalpy's mean size, so a lack of growth, or etching, may be false even where they agree. This model missed our pass mark against published processes (70% of each outcome right, and temperatures within 50 K, better than guessing their median and 75% in order). So did an earlier version, whose cases guided its changes. It ran at its own doses, on flat faces, and is fitted to no case, but wasn't built blind to any. Growth counted, self-limited or not, at any temperature that the paper tried, unless one foreign solid stayed favoured. The figures are rev-vdW-DF2's. Its new cases are too few for a pass. Of 6 processes that grew the metal, it grew it in 3, but all of those are just old cases with one more dose. In 6 that grew an oxide or a nitride, it grew no metal, but nothing else either. For 7 precursors, its temperatures of decomposition were a mean 219 K from the published ones (42% of the absolute temperature; +162 K with its sign), or 120 K (23%; +40 K) if their carbon can become graphite, against 85 K for guessing their median. Many of the published ones are only upper bounds, and one is disputed. On the old cases, which are no test of the changes, it grew the metal in 19 of the 24 that did (RPBE in 4, and rev-vdW-DF2 in 2 if every adsorbate crowds every other), and wrongly in 3 of the 11 that didn't. It was off by 78 K (16%; +58 K) in 18 lowest reported temperatures of growth, against 47 K for guessing, and by 267 K (50%; +255 K) in 8 of decomposition, or 126 K (24%; +37 K) with graphite, against 86 K. Temperatures outside 50 to 650 °C count as those ends, and without graphite 9 of the 15 precursors didn't decompose below 650 °C. Most of the processes that grew the metal burn the ligands of Ru, Rh or Ir, and none confirms the model's growth from a chloride, or of a silicide or an aluminide. The model also missed our pass mark on published processes for Co, Cu, Ni, Pt, W and four nitrides, with no silicide or aluminide among them. They were listed beforehand, but the model was then changed after runs on closely related cycles, and a few weren't calculated. In rev-vdW-DF2 it grew the metal in 13 of 15 that did (7 if every adsorbate crowds every other, and 4 in RPBE), though two of those were only a Cu precursor's own decomposition. The count stayed at 13 until more of nitrogen's steps were added, which made it 14, but that came after these results had been seen, so the gain is no test. It grew the metal in just 2 of 12 more that had been set aside as poorer tests. It grew a conducting nitride in 2 of 10 that did, and only from 450 °C. Of 28 that gave an oxide, another nitride or nothing, it wrongly grew the conductor in 11 (4 with that crowding), and nothing in 14. With O₂ or O₃ as the only co-reactant, all 12 processes of Co, Cu, Ni and W really gave oxides, but it gave the metal in 7. It was off by a mean 122 K (23% of the absolute temperature; +89 K with its sign) in 11 lowest reported temperatures of growth, most of all on the nitrides, against 79 K for guessing their median. In 11 temperatures of decomposition, many only bounds and none on Cu or Ni, it was off by 264 K (51%; +264 K), or 135 K (26%; +84 K) with graphite, against 66 K. Those figures count as 650 °C the 2 that didn't grow below that, and the 7 that didn't decompose (1 with graphite)."], "members": [{"member": "Ir(100)", "note": "Perhaps lower in rev-vdW-DF2, r²SCAN+rVV10 and optB88-vdW. As the precursor lands, a ligand already lets go of much of its hold on the metal, so its binding includes that, and its first barriers aren't those of the whole molecule. Whether a search finds such a form is partly chance, and can make similar precursors' binding differ by over 2 eV. The precursor's carbon has no sink in the model's main runs, so any that stays shuts the face, and limits the growth by assumption. A lack of deposition by the precursor alone, or a window's upper end, is therefore no sign that it's stable. In the other limit, if its carbon can also become graphite with no barrier, which may be too easy, the precursor alone first goes on depositing at 250 °C in rev-vdW-DF2. Only bare C atoms and chains become graphite, so any other fragments can jam the face, and delay that by over 100 K.", "rev-vdW-DF2": 323.0, "r²SCAN+rVV10": 323.0, "optB88-vdW": 323.0, "RPBE": 623.0}, {"member": "Ir(111)", "note": "Perhaps lower in rev-vdW-DF2, r²SCAN+rVV10 and optB88-vdW. With shared crowding, 373 K. As the precursor lands, a ligand already lets go of much of its hold on the metal, so its binding includes that, and its first barriers aren't those of the whole molecule. Whether a search finds such a form is partly chance, and can make similar precursors' binding differ by over 2 eV. The precursor's carbon has no sink in the model's main runs, so any that stays shuts the face, and limits the growth by assumption. A lack of deposition by the precursor alone, or a window's upper end, is therefore no sign that it's stable. In the other limit, if its carbon can also become graphite with no barrier, which may be too easy, the precursor alone first goes on depositing at 450 °C in rev-vdW-DF2. Only bare C atoms and chains become graphite, so any other fragments can jam the face, and delay that by over 100 K.", "rev-vdW-DF2": 323.0, "r²SCAN+rVV10": 323.0, "optB88-vdW": 323.0, "RPBE": 598.0}, {"member": "Ir(211)", "note": "Perhaps lower in rev-vdW-DF2, r²SCAN+rVV10, optB88-vdW and RPBE. In the model all sites are alike, and each fragment and top has the best place that was found, so on this face every site can act as the step's edge, and the terraces have no paths of their own. As the precursor lands, a ligand already lets go of much of its hold on the metal, so its binding includes that, and its first barriers aren't those of the whole molecule. Whether a search finds such a form is partly chance, and can make similar precursors' binding differ by over 2 eV. The precursor's carbon has no sink in the model's main runs, so any that stays shuts the face, and limits the growth by assumption. A lack of deposition by the precursor alone, or a window's upper end, is therefore no sign that it's stable. In the other limit, if its carbon can also become graphite with no barrier, which may be too easy, the precursor alone first goes on depositing at 425 °C in rev-vdW-DF2. Only bare C atoms and chains become graphite, so any other fragments can jam the face, and delay that by over 100 K.", "rev-vdW-DF2": 323.0, "r²SCAN+rVV10": 323.0, "optB88-vdW": 323.0, "RPBE": 323.0}], "agreement": {"margin": 25.0, "all methods but RPBE": {"on_each_member's_sign": {"agree": 3, "disagree": 0}, "on_each_pair's_order": {"agree": 0, "disagree": 0, "too_close_to_tell": 3}}, "all methods": {"on_each_member's_sign": {"agree": 3, "disagree": 0}, "on_each_pair's_order": {"agree": 0, "disagree": 0, "too_close_to_tell": 3}}, "r²SCAN+rVV10 against rev-vdW-DF2": {"on_each_member's_sign": {"agree": 3, "disagree": 0}, "on_each_pair's_order": {"agree": 0, "disagree": 0, "too_close_to_tell": 3}, "mean_difference": 0.0, "mean_absolute_difference_as_percent_of_the_mean_size": 0.0, "mean_absolute_difference_in_changes_between_members_as_percent_of_their_mean_size": null}, "optB88-vdW against rev-vdW-DF2": {"on_each_member's_sign": {"agree": 3, "disagree": 0}, "on_each_pair's_order": {"agree": 0, "disagree": 0, "too_close_to_tell": 3}, "mean_difference": 0.0, "mean_absolute_difference_as_percent_of_the_mean_size": 0.0, "mean_absolute_difference_in_changes_between_members_as_percent_of_their_mean_size": null}, "RPBE against rev-vdW-DF2": {"on_each_member's_sign": {"agree": 3, "disagree": 0}, "on_each_pair's_order": {"agree": 0, "disagree": 0, "too_close_to_tell": 3}, "mean_difference": 192.0, "mean_absolute_difference_as_percent_of_the_mean_size": 59.3, "mean_absolute_difference_in_changes_between_members_as_percent_of_their_mean_size": null}}}, {"quantity": "the lowest temperature at which the precursor by itself goes on depositing if its carbon can also become graphite with no barrier, in K", "methods_and_checks": ["Our own mean-field simulations of thermal ALD on one face of the film, every 25 °C from 50 to 650 °C, with rate constants from plane-wave DFT: rev-vdW-DF2's structures and vibrations, and each functional's single points. Doses are 10 Pa of the precursor for 2 s and 100 Pa of each co-reactant for 10 s. optB88-vdW is close kin to rev-vdW-DF2, and RPBE has no dispersion, which can give a molecule a false barrier to landing. The model has only the film's own surface and buries free carbon only where a quantity says so, so it can miss the decomposition that ends a real window. It assumes that by-products never return, so that an uphill cycle can run, that a dose of Si or B limits itself, and that just one layer of a compound film can react in a cycle, and mixes freely. It also assumes that H and a co-reactant's own species don't crowd the precursor's, though in DFT's layers they do. Many windows rest on that, so a note gives rev-vdW-DF2's value with shared crowding where it differs. Each cycle has its own list of steps, whose choice can change a carbon-bearing precursor's growth hundreds of times, and decide whether there is any. A full layer can jam, since a step's products need their whole size in it, which can give a false lack of growth. Growth can be very sensitive to those sizes: making one residue 7% smaller cut one cycle's a hundredfold, and giving fragments that differ only in H their own sizes, in place of one, moved some onsets by over 200 K, in several functionals alike. Growth counts as the film's where it's near its composition, the precursor doesn't go on depositing with its residues, and no one foreign solid stays favoured, with over one atom a nm² of its foreign elements on the face, through all the doses (in unlimited growth, the precursor's) of the last cycle, or of most of the last ones where they swing. One usually is after some dose, so a real film may be impure. Growth doesn't count as self-limited where a longer dose of the precursor, or of a co-reactant with Al or Zn, was found to raise the deposit steeply, to several layers. All four functionals put every checked deposition from a halide, a carbonyl or RuO4 too far uphill, by about half of its enthalpy's mean size, so a lack of growth, or etching, may be false even where they agree. This model missed our pass mark against published processes (70% of each outcome right, and temperatures within 50 K, better than guessing their median and 75% in order). So did an earlier version, whose cases guided its changes. It ran at its own doses, on flat faces, and is fitted to no case, but wasn't built blind to any. Growth counted, self-limited or not, at any temperature that the paper tried, unless one foreign solid stayed favoured. The figures are rev-vdW-DF2's. Its new cases are too few for a pass. Of 6 processes that grew the metal, it grew it in 3, but all of those are just old cases with one more dose. In 6 that grew an oxide or a nitride, it grew no metal, but nothing else either. For 7 precursors, its temperatures of decomposition were a mean 219 K from the published ones (42% of the absolute temperature; +162 K with its sign), or 120 K (23%; +40 K) if their carbon can become graphite, against 85 K for guessing their median. Many of the published ones are only upper bounds, and one is disputed. On the old cases, which are no test of the changes, it grew the metal in 19 of the 24 that did (RPBE in 4, and rev-vdW-DF2 in 2 if every adsorbate crowds every other), and wrongly in 3 of the 11 that didn't. It was off by 78 K (16%; +58 K) in 18 lowest reported temperatures of growth, against 47 K for guessing, and by 267 K (50%; +255 K) in 8 of decomposition, or 126 K (24%; +37 K) with graphite, against 86 K. Temperatures outside 50 to 650 °C count as those ends, and without graphite 9 of the 15 precursors didn't decompose below 650 °C. Most of the processes that grew the metal burn the ligands of Ru, Rh or Ir, and none confirms the model's growth from a chloride, or of a silicide or an aluminide. The model also missed our pass mark on published processes for Co, Cu, Ni, Pt, W and four nitrides, with no silicide or aluminide among them. They were listed beforehand, but the model was then changed after runs on closely related cycles, and a few weren't calculated. In rev-vdW-DF2 it grew the metal in 13 of 15 that did (7 if every adsorbate crowds every other, and 4 in RPBE), though two of those were only a Cu precursor's own decomposition. The count stayed at 13 until more of nitrogen's steps were added, which made it 14, but that came after these results had been seen, so the gain is no test. It grew the metal in just 2 of 12 more that had been set aside as poorer tests. It grew a conducting nitride in 2 of 10 that did, and only from 450 °C. Of 28 that gave an oxide, another nitride or nothing, it wrongly grew the conductor in 11 (4 with that crowding), and nothing in 14. With O₂ or O₃ as the only co-reactant, all 12 processes of Co, Cu, Ni and W really gave oxides, but it gave the metal in 7. It was off by a mean 122 K (23% of the absolute temperature; +89 K with its sign) in 11 lowest reported temperatures of growth, most of all on the nitrides, against 79 K for guessing their median. In 11 temperatures of decomposition, many only bounds and none on Cu or Ni, it was off by 264 K (51%; +264 K), or 135 K (26%; +84 K) with graphite, against 66 K. Those figures count as 650 °C the 2 that didn't grow below that, and the 7 that didn't decompose (1 with graphite)."], "members": [{"member": "Ir(100)", "note": "With shared crowding, 573 K. As the precursor lands, a ligand already lets go of much of its hold on the metal, so its binding includes that, and its first barriers aren't those of the whole molecule. Whether a search finds such a form is partly chance, and can make similar precursors' binding differ by over 2 eV. The precursor's carbon has no sink in the model's main runs, so any that stays shuts the face, and limits the growth by assumption. A lack of deposition by the precursor alone, or a window's upper end, is therefore no sign that it's stable. In the other limit, if its carbon can also become graphite with no barrier, which may be too easy, the precursor alone first goes on depositing at 250 °C in rev-vdW-DF2. Only bare C atoms and chains become graphite, so any other fragments can jam the face, and delay that by over 100 K.", "rev-vdW-DF2": 523.0, "r²SCAN+rVV10": 523.0, "optB88-vdW": 623.0, "RPBE": 598.0}, {"member": "Ir(111)", "note": "As the precursor lands, a ligand already lets go of much of its hold on the metal, so its binding includes that, and its first barriers aren't those of the whole molecule. Whether a search finds such a form is partly chance, and can make similar precursors' binding differ by over 2 eV. The precursor's carbon has no sink in the model's main runs, so any that stays shuts the face, and limits the growth by assumption. A lack of deposition by the precursor alone, or a window's upper end, is therefore no sign that it's stable. In the other limit, if its carbon can also become graphite with no barrier, which may be too easy, the precursor alone first goes on depositing at 450 °C in rev-vdW-DF2. Only bare C atoms and chains become graphite, so any other fragments can jam the face, and delay that by over 100 K.", "rev-vdW-DF2": 723.0, "r²SCAN+rVV10": 748.0, "optB88-vdW": 723.0, "RPBE": 673.0}, {"member": "Ir(211)", "note": "In the model all sites are alike, and each fragment and top has the best place that was found, so on this face every site can act as the step's edge, and the terraces have no paths of their own. As the precursor lands, a ligand already lets go of much of its hold on the metal, so its binding includes that, and its first barriers aren't those of the whole molecule. Whether a search finds such a form is partly chance, and can make similar precursors' binding differ by over 2 eV. The precursor's carbon has no sink in the model's main runs, so any that stays shuts the face, and limits the growth by assumption. A lack of deposition by the precursor alone, or a window's upper end, is therefore no sign that it's stable. In the other limit, if its carbon can also become graphite with no barrier, which may be too easy, the precursor alone first goes on depositing at 425 °C in rev-vdW-DF2. Only bare C atoms and chains become graphite, so any other fragments can jam the face, and delay that by over 100 K.", "rev-vdW-DF2": 698.0, "r²SCAN+rVV10": 698.0, "optB88-vdW": 698.0, "RPBE": 648.0}], "agreement": {"margin": 25.0, "all methods but RPBE": {"on_each_member's_sign": {"agree": 3, "disagree": 0}, "on_each_pair's_order": {"agree": 2, "disagree": 0, "too_close_to_tell": 1}}, "all methods": {"on_each_member's_sign": {"agree": 3, "disagree": 0}, "on_each_pair's_order": {"agree": 2, "disagree": 0, "too_close_to_tell": 1}}, "r²SCAN+rVV10 against rev-vdW-DF2": {"on_each_member's_sign": {"agree": 3, "disagree": 0}, "on_each_pair's_order": {"agree": 2, "disagree": 0, "too_close_to_tell": 1}, "mean_difference": 8.33, "mean_absolute_difference_as_percent_of_the_mean_size": 1.3, "mean_absolute_difference_in_changes_between_members_as_percent_of_their_mean_size": 12.5}, "optB88-vdW against rev-vdW-DF2": {"on_each_member's_sign": {"agree": 3, "disagree": 0}, "on_each_pair's_order": {"agree": 2, "disagree": 0, "too_close_to_tell": 1}, "mean_difference": 33.3, "mean_absolute_difference_as_percent_of_the_mean_size": 5.1, "mean_absolute_difference_in_changes_between_members_as_percent_of_their_mean_size": 50.0}, "RPBE against rev-vdW-DF2": {"on_each_member's_sign": {"agree": 3, "disagree": 0}, "on_each_pair's_order": {"agree": 2, "disagree": 0, "too_close_to_tell": 1}, "mean_difference": -8.33, "mean_absolute_difference_as_percent_of_the_mean_size": 9.0, "mean_absolute_difference_in_changes_between_members_as_percent_of_their_mean_size": 62.5}}}, {"quantity": "the width of the film's window of self-limited growth up to 400 °C, in K (25 for each temperature in it)", "methods_and_checks": ["Our own mean-field simulations of thermal ALD on one face of the film, every 25 °C from 50 to 650 °C, with rate constants from plane-wave DFT: rev-vdW-DF2's structures and vibrations, and each functional's single points. Doses are 10 Pa of the precursor for 2 s and 100 Pa of each co-reactant for 10 s. optB88-vdW is close kin to rev-vdW-DF2, and RPBE has no dispersion, which can give a molecule a false barrier to landing. The model has only the film's own surface and buries free carbon only where a quantity says so, so it can miss the decomposition that ends a real window. It assumes that by-products never return, so that an uphill cycle can run, that a dose of Si or B limits itself, and that just one layer of a compound film can react in a cycle, and mixes freely. It also assumes that H and a co-reactant's own species don't crowd the precursor's, though in DFT's layers they do. Many windows rest on that, so a note gives rev-vdW-DF2's value with shared crowding where it differs. Each cycle has its own list of steps, whose choice can change a carbon-bearing precursor's growth hundreds of times, and decide whether there is any. A full layer can jam, since a step's products need their whole size in it, which can give a false lack of growth. Growth can be very sensitive to those sizes: making one residue 7% smaller cut one cycle's a hundredfold, and giving fragments that differ only in H their own sizes, in place of one, moved some onsets by over 200 K, in several functionals alike. Growth counts as the film's where it's near its composition, the precursor doesn't go on depositing with its residues, and no one foreign solid stays favoured, with over one atom a nm² of its foreign elements on the face, through all the doses (in unlimited growth, the precursor's) of the last cycle, or of most of the last ones where they swing. One usually is after some dose, so a real film may be impure. Growth doesn't count as self-limited where a longer dose of the precursor, or of a co-reactant with Al or Zn, was found to raise the deposit steeply, to several layers. All four functionals put every checked deposition from a halide, a carbonyl or RuO4 too far uphill, by about half of its enthalpy's mean size, so a lack of growth, or etching, may be false even where they agree. This model missed our pass mark against published processes (70% of each outcome right, and temperatures within 50 K, better than guessing their median and 75% in order). So did an earlier version, whose cases guided its changes. It ran at its own doses, on flat faces, and is fitted to no case, but wasn't built blind to any. Growth counted, self-limited or not, at any temperature that the paper tried, unless one foreign solid stayed favoured. The figures are rev-vdW-DF2's. Its new cases are too few for a pass. Of 6 processes that grew the metal, it grew it in 3, but all of those are just old cases with one more dose. In 6 that grew an oxide or a nitride, it grew no metal, but nothing else either. For 7 precursors, its temperatures of decomposition were a mean 219 K from the published ones (42% of the absolute temperature; +162 K with its sign), or 120 K (23%; +40 K) if their carbon can become graphite, against 85 K for guessing their median. Many of the published ones are only upper bounds, and one is disputed. On the old cases, which are no test of the changes, it grew the metal in 19 of the 24 that did (RPBE in 4, and rev-vdW-DF2 in 2 if every adsorbate crowds every other), and wrongly in 3 of the 11 that didn't. It was off by 78 K (16%; +58 K) in 18 lowest reported temperatures of growth, against 47 K for guessing, and by 267 K (50%; +255 K) in 8 of decomposition, or 126 K (24%; +37 K) with graphite, against 86 K. Temperatures outside 50 to 650 °C count as those ends, and without graphite 9 of the 15 precursors didn't decompose below 650 °C. Most of the processes that grew the metal burn the ligands of Ru, Rh or Ir, and none confirms the model's growth from a chloride, or of a silicide or an aluminide. The model also missed our pass mark on published processes for Co, Cu, Ni, Pt, W and four nitrides, with no silicide or aluminide among them. They were listed beforehand, but the model was then changed after runs on closely related cycles, and a few weren't calculated. In rev-vdW-DF2 it grew the metal in 13 of 15 that did (7 if every adsorbate crowds every other, and 4 in RPBE), though two of those were only a Cu precursor's own decomposition. The count stayed at 13 until more of nitrogen's steps were added, which made it 14, but that came after these results had been seen, so the gain is no test. It grew the metal in just 2 of 12 more that had been set aside as poorer tests. It grew a conducting nitride in 2 of 10 that did, and only from 450 °C. Of 28 that gave an oxide, another nitride or nothing, it wrongly grew the conductor in 11 (4 with that crowding), and nothing in 14. With O₂ or O₃ as the only co-reactant, all 12 processes of Co, Cu, Ni and W really gave oxides, but it gave the metal in 7. It was off by a mean 122 K (23% of the absolute temperature; +89 K with its sign) in 11 lowest reported temperatures of growth, most of all on the nitrides, against 79 K for guessing their median. In 11 temperatures of decomposition, many only bounds and none on Cu or Ni, it was off by 264 K (51%; +264 K), or 135 K (26%; +84 K) with graphite, against 66 K. Those figures count as 650 °C the 2 that didn't grow below that, and the 7 that didn't decompose (1 with graphite)."], "members": [{"member": "Ir(100)", "note": "With shared crowding, 250 K. The precursor's own deposition leaves 200 K of rev-vdW-DF2's window if its carbon can also become graphite with no barrier. At 225 °C rev-vdW-DF2 favours solid C after IrCp(CO)2, by 1.58 eV an atom; and IrO2 after O3, by 0.49 eV an atom. The model keeps such atoms on top, for another dose to remove, so a real film may be less pure, or that solid. As the precursor lands, a ligand already lets go of much of its hold on the metal, so its binding includes that, and its first barriers aren't those of the whole molecule. Whether a search finds such a form is partly chance, and can make similar precursors' binding differ by over 2 eV. The precursor's carbon has no sink in the model's main runs, so any that stays shuts the face, and limits the growth by assumption. A lack of deposition by the precursor alone, or a window's upper end, is therefore no sign that it's stable. In the other limit, if its carbon can also become graphite with no barrier, which may be too easy, the precursor alone first goes on depositing at 250 °C in rev-vdW-DF2. Only bare C atoms and chains become graphite, so any other fragments can jam the face, and delay that by over 100 K. IrO2 or IrO3 leaves as fast as its vapour pressure in the model allows at 325 to 650 °C in rev-vdW-DF2; 500 to 650 °C in r²SCAN+rVV10; 350 to 650 °C in optB88-vdW. That rate is an upper bound, and the pressure can be several powers of ten off, so any etching, onset or end of growth there is unsure. Up to 400 °C the film is etched as IrO3 in only some functionals (400 °C in rev-vdW-DF2; 50 to 400 °C in RPBE), so that may be their error. At 50 °C that gas's vapour pressure is about 1e-21 Pa in rev-vdW-DF2, 1e-30 Pa in r²SCAN+rVV10, 1e-22 Pa in optB88-vdW and 1e2 Pa in RPBE.", "rev-vdW-DF2": 350.0, "r²SCAN+rVV10": 350.0, "optB88-vdW": 375.0, "RPBE": 0.0}, {"member": "Ir(111)", "note": "With shared crowding, 200 K. The model keeps such atoms on top, for another dose to remove, so a real film may be less pure, or that solid. As the precursor lands, a ligand already lets go of much of its hold on the metal, so its binding includes that, and its first barriers aren't those of the whole molecule. Whether a search finds such a form is partly chance, and can make similar precursors' binding differ by over 2 eV. The precursor's carbon has no sink in the model's main runs, so any that stays shuts the face, and limits the growth by assumption. A lack of deposition by the precursor alone, or a window's upper end, is therefore no sign that it's stable. In the other limit, if its carbon can also become graphite with no barrier, which may be too easy, the precursor alone first goes on depositing at 450 °C in rev-vdW-DF2. Only bare C atoms and chains become graphite, so any other fragments can jam the face, and delay that by over 100 K. IrO2 or IrO3 leaves as fast as its vapour pressure in the model allows at 325 to 350 and 425 to 650 °C in rev-vdW-DF2; 500 to 650 °C in r²SCAN+rVV10; 325 to 650 °C in optB88-vdW. That rate is an upper bound, and the pressure can be several powers of ten off, so any etching, onset or end of growth there is unsure. At 150 °C in rev-vdW-DF2; 150 °C in optB88-vdW the cycles don't settle, but swing, and their mean is given. Such swings need the model's uniform layer, and may not be real. Up to 400 °C the film is etched as IrO3 in only some functionals (50 to 400 °C in RPBE), so that may be their error. At 50 °C that gas's vapour pressure is about 1e-21 Pa in rev-vdW-DF2, 1e-30 Pa in r²SCAN+rVV10, 1e-22 Pa in optB88-vdW and 1e2 Pa in RPBE.", "r²SCAN+rVV10": 375.0, "RPBE": 0.0}, {"member": "Ir(211)", "note": "With shared crowding, 150 K. At 300 °C rev-vdW-DF2 favours solid C after IrCp(CO)2, by 1.51 eV an atom; and IrO2 after O3, by 1.06 eV an atom. The model keeps such atoms on top, for another dose to remove, so a real film may be less pure, or that solid. In the model all sites are alike, and each fragment and top has the best place that was found, so on this face every site can act as the step's edge, and the terraces have no paths of their own. As the precursor lands, a ligand already lets go of much of its hold on the metal, so its binding includes that, and its first barriers aren't those of the whole molecule. Whether a search finds such a form is partly chance, and can make similar precursors' binding differ by over 2 eV. The precursor's carbon has no sink in the model's main runs, so any that stays shuts the face, and limits the growth by assumption. A lack of deposition by the precursor alone, or a window's upper end, is therefore no sign that it's stable. In the other limit, if its carbon can also become graphite with no barrier, which may be too easy, the precursor alone first goes on depositing at 425 °C in rev-vdW-DF2. Only bare C atoms and chains become graphite, so any other fragments can jam the face, and delay that by over 100 K. IrO2 or IrO3 leaves as fast as its vapour pressure in the model allows at 325 and 400 to 650 °C in rev-vdW-DF2; 500 to 650 °C in r²SCAN+rVV10; 325 to 650 °C in optB88-vdW; 75 °C in RPBE. That rate is an upper bound, and the pressure can be several powers of ten off, so any etching, onset or end of growth there is unsure. Up to 400 °C the film is etched as IrO3 in only some functionals (50 to 400 °C in RPBE), so that may be their error. At 50 °C that gas's vapour pressure is about 1e-21 Pa in rev-vdW-DF2, 1e-30 Pa in r²SCAN+rVV10, 1e-22 Pa in optB88-vdW and 1e2 Pa in RPBE.", "rev-vdW-DF2": 225.0, "r²SCAN+rVV10": 175.0, "optB88-vdW": 350.0, "RPBE": 0.0}]}]}